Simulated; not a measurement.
{"series": "On amorphous AlOF, one Al atom takes one CO after another", "what_changes": "their number", "about": "These values are gathered from the members' own records, and the series may have further members that aren't given here. A pair of members is compared in the methods that have both. The methods disagree on it if two put it in opposite orders, each by more than any stated margin, and it's otherwise too close to tell if one is within that margin. Signs are counted likewise. A percentage is null where the mean size is within the margin. Agreement between methods doesn't show that they're right.", "quantities": [{"quantity": "the energy to take up the last ligand, in eV", "methods_and_checks": ["A model of a step in thermal atomic layer etching. Materials and reagents are varied systematically, so this pair needn't be a known or workable etch. Each value is the energy of its equation's right side less the left, so a large positive one is a very unfavourable step. What isn't in square brackets is a gas. Each gas is the one written molecule, though some would condense or form dimers, as those of Al and Ga do strongly. Plane-wave PAW DFT, with no zero-point terms. Learned potentials proposed the structures, r²SCAN+rVV10 converged them, and any other method is a single point on those. RPBE has no dispersion term, so can put a state that dispersion binds, as it does a large adsorbed molecule, far too high. This sort of step hasn't been checked against measurements on surfaces. With two or more ligands on the atom, one search alone can miss a far lower form. "], "members": [{"member": "1", "note": "[surface] + CO → [Al with 1 CO]. It starts from a rebuilt surface, 0.21 eV below the prepared one in r²SCAN+rVV10, in which the Al atom has 4 F and 2 O as neighbours. An O and an F have also traded sites about 5 Å from that atom, which gives 0.05 eV of that gain. With 1 CO, 1 of the surface's own F has gone to a new site, and that state's energy includes this, on which the methods can differ much. By a learned potential, the surface with 1 CO on its Al atom is metastable by about 0.5 eV. Its own record lists a doubt.", "r²SCAN+rVV10": -0.2, "HSE06-D3(BJ)": -0.09, "rev-vdW-DF2": -0.15, "RPBE": 0.33, "ωB97M-V": -0.13}, {"member": "2", "note": "[Al with 1 CO] + CO → [Al with 2 CO]. It starts from a rebuilt surface, 0.21 eV below the prepared one in r²SCAN+rVV10, in which the Al atom has 4 F and 2 O as neighbours. An O and an F have also traded sites about 5 Å from that atom, which gives 0.05 eV of that gain. With 1 CO, 1 of the surface's own F has gone to a new site, and that state's energy includes this, on which the methods can differ much. With 2 CO, 1 of the surface's own O has changed site. That state's energy includes this, on which the methods can differ much. In r²SCAN+rVV10 the last CO's uptake costs energy. Only forms that hold it on this Al atom were counted, so that state may be a forced one, whose energy includes the cost of opening the site, or a lower form was missed. The bonds that tie the atom to the surface fall from 5 to 4. By a learned potential, the surface with 2 CO on its Al atom is metastable by about 1.1 eV. Its own record lists a doubt.", "r²SCAN+rVV10": 0.59, "HSE06-D3(BJ)": 0.71, "rev-vdW-DF2": 0.62, "RPBE": 0.96, "ωB97M-V": 0.88}], "agreement": {"margin": 0.03, "all methods but RPBE": {"on_each_member's_sign": {"agree": 2, "disagree": 0}, "on_each_pair's_order": {"agree": 1, "disagree": 0}}, "all methods": {"on_each_member's_sign": {"agree": 1, "disagree": 1}, "on_each_pair's_order": {"agree": 1, "disagree": 0}}, "HSE06-D3(BJ) against r²SCAN+rVV10": {"on_each_member's_sign": {"agree": 2, "disagree": 0}, "on_each_pair's_order": {"agree": 1, "disagree": 0}, "mean_difference": 0.115, "mean_absolute_difference_as_percent_of_the_mean_size": 29.1, "mean_absolute_difference_in_changes_between_members_as_percent_of_their_mean_size": 1.3}, "rev-vdW-DF2 against r²SCAN+rVV10": {"on_each_member's_sign": {"agree": 2, "disagree": 0}, "on_each_pair's_order": {"agree": 1, "disagree": 0}, "mean_difference": 0.04, "mean_absolute_difference_as_percent_of_the_mean_size": 10.1, "mean_absolute_difference_in_changes_between_members_as_percent_of_their_mean_size": 2.5}, "ωB97M-V against r²SCAN+rVV10": {"on_each_member's_sign": {"agree": 2, "disagree": 0}, "on_each_pair's_order": {"agree": 1, "disagree": 0}, "mean_difference": 0.18, "mean_absolute_difference_as_percent_of_the_mean_size": 45.6, "mean_absolute_difference_in_changes_between_members_as_percent_of_their_mean_size": 27.8}, "RPBE against r²SCAN+rVV10": {"on_each_member's_sign": {"agree": 1, "disagree": 1}, "on_each_pair's_order": {"agree": 1, "disagree": 0}, "mean_difference": 0.45, "mean_absolute_difference_as_percent_of_the_mean_size": 113.9, "mean_absolute_difference_in_changes_between_members_as_percent_of_their_mean_size": 20.3}}}, {"quantity": "the energy for the atom to leave with its ligands, in eV", "methods_and_checks": ["A model of a step in thermal atomic layer etching. Materials and reagents are varied systematically, so this pair needn't be a known or workable etch. Each value is the energy of its equation's right side less the left, so a large positive one is a very unfavourable step. What isn't in square brackets is a gas. Each gas is the one written molecule, though some would condense or form dimers, as those of Al and Ga do strongly. Plane-wave PAW DFT, with no zero-point terms. Learned potentials proposed the structures, r²SCAN+rVV10 converged them, and any other method is a single point on those. RPBE has no dispersion term, so can put a state that dispersion binds, as it does a large adsorbed molecule, far too high. This sort of step hasn't been checked against measurements on surfaces. With two or more ligands on the atom, one search alone can miss a far lower form. "], "members": [{"member": "1", "note": "[Al with 1 CO] → [vacancy] + AlF₃(CO). It starts from a rebuilt surface, 0.21 eV below the prepared one in r²SCAN+rVV10, in which the Al atom has 4 F and 2 O as neighbours. An O and an F have also traded sites about 5 Å from that atom, which gives 0.05 eV of that gain. With 1 CO, 1 of the surface's own F has gone to a new site, and that state's energy includes this, on which the methods can differ much. Around the vacancy, 1 of the surface's own O has changed site. That state's energy includes this, on which the methods can differ much. By a learned potential, the surface with 1 CO on its Al atom is metastable by about 0.5 eV. In r²SCAN+rVV10 the vacancy can heal by 0.8 eV. Its own record lists a doubt.", "r²SCAN+rVV10": 5.02, "HSE06-D3(BJ)": 4.64, "rev-vdW-DF2": 4.09, "RPBE": 1.96, "ωB97M-V": 4.92}, {"member": "2", "note": "[Al with 2 CO] → [vacancy] + AlF₃(CO)₂. It starts from a rebuilt surface, 0.21 eV below the prepared one in r²SCAN+rVV10, in which the Al atom has 4 F and 2 O as neighbours. An O and an F have also traded sites about 5 Å from that atom, which gives 0.05 eV of that gain. With 2 CO, 1 of the surface's own O has changed site. That state's energy includes this, on which the methods can differ much. In r²SCAN+rVV10 the last CO's uptake costs energy. Only forms that hold it on this Al atom were counted, so that state may be a forced one, whose energy includes the cost of opening the site, or a lower form was missed. The bonds that tie the atom to the surface fall from 5 to 4. Around the vacancy, 1 of the surface's own O has changed site. That state's energy includes this, on which the methods can differ much. By a learned potential, the surface with 2 CO on its Al atom is metastable by about 1.1 eV. In r²SCAN+rVV10 the vacancy can heal by 0.8 eV. Its own record lists a doubt.", "r²SCAN+rVV10": 4.01, "HSE06-D3(BJ)": 3.55, "rev-vdW-DF2": 3.13, "RPBE": 0.79, "ωB97M-V": 3.69}], "agreement": {"margin": 0.03, "all methods but RPBE": {"on_each_member's_sign": {"agree": 2, "disagree": 0}, "on_each_pair's_order": {"agree": 1, "disagree": 0}}, "all methods": {"on_each_member's_sign": {"agree": 2, "disagree": 0}, "on_each_pair's_order": {"agree": 1, "disagree": 0}}, "HSE06-D3(BJ) against r²SCAN+rVV10": {"on_each_member's_sign": {"agree": 2, "disagree": 0}, "on_each_pair's_order": {"agree": 1, "disagree": 0}, "mean_difference": -0.42, "mean_absolute_difference_as_percent_of_the_mean_size": 9.3, "mean_absolute_difference_in_changes_between_members_as_percent_of_their_mean_size": 7.9}, "rev-vdW-DF2 against r²SCAN+rVV10": {"on_each_member's_sign": {"agree": 2, "disagree": 0}, "on_each_pair's_order": {"agree": 1, "disagree": 0}, "mean_difference": -0.905, "mean_absolute_difference_as_percent_of_the_mean_size": 20.0, "mean_absolute_difference_in_changes_between_members_as_percent_of_their_mean_size": 5.0}, "ωB97M-V against r²SCAN+rVV10": {"on_each_member's_sign": {"agree": 2, "disagree": 0}, "on_each_pair's_order": {"agree": 1, "disagree": 0}, "mean_difference": -0.21, "mean_absolute_difference_as_percent_of_the_mean_size": 4.7, "mean_absolute_difference_in_changes_between_members_as_percent_of_their_mean_size": 21.8}, "RPBE against r²SCAN+rVV10": {"on_each_member's_sign": {"agree": 2, "disagree": 0}, "on_each_pair's_order": {"agree": 1, "disagree": 0}, "mean_difference": -3.14, "mean_absolute_difference_as_percent_of_the_mean_size": 69.5, "mean_absolute_difference_in_changes_between_members_as_percent_of_their_mean_size": 15.8}}}, {"quantity": "the energy of the whole removal from this site, in eV", "methods_and_checks": ["A model of a step in thermal atomic layer etching. Materials and reagents are varied systematically, so this pair needn't be a known or workable etch. Each value is the energy of its equation's right side less the left, so a large positive one is a very unfavourable step. What isn't in square brackets is a gas. Each gas is the one written molecule, though some would condense or form dimers, as those of Al and Ga do strongly. Plane-wave PAW DFT, with no zero-point terms. Learned potentials proposed the structures, r²SCAN+rVV10 converged them, and any other method is a single point on those. RPBE has no dispersion term, so can put a state that dispersion binds, as it does a large adsorbed molecule, far too high. This sort of step hasn't been checked against measurements on surfaces. With two or more ligands on the atom, one search alone can miss a far lower form. "], "members": [{"member": "1", "note": "[surface] + CO → [vacancy] + AlF₃(CO). It starts from a rebuilt surface, 0.21 eV below the prepared one in r²SCAN+rVV10, in which the Al atom has 4 F and 2 O as neighbours. An O and an F have also traded sites about 5 Å from that atom, which gives 0.05 eV of that gain. Around the vacancy, 1 of the surface's own O has changed site. That state's energy includes this, on which the methods can differ much. In r²SCAN+rVV10 the vacancy can heal by 0.8 eV. Its own record lists a doubt.", "r²SCAN+rVV10": 4.82, "HSE06-D3(BJ)": 4.55, "rev-vdW-DF2": 3.95, "RPBE": 2.28, "ωB97M-V": 4.79}, {"member": "2", "note": "[surface] + 2 CO → [vacancy] + AlF₃(CO)₂. It starts from a rebuilt surface, 0.21 eV below the prepared one in r²SCAN+rVV10, in which the Al atom has 4 F and 2 O as neighbours. An O and an F have also traded sites about 5 Å from that atom, which gives 0.05 eV of that gain. Around the vacancy, 1 of the surface's own O has changed site. That state's energy includes this, on which the methods can differ much. In r²SCAN+rVV10 the vacancy can heal by 0.8 eV. Its own record lists a doubt.", "r²SCAN+rVV10": 4.4, "HSE06-D3(BJ)": 4.17, "rev-vdW-DF2": 3.6, "RPBE": 2.08, "ωB97M-V": 4.44}], "agreement": {"margin": 0.03, "all methods but RPBE": {"on_each_member's_sign": {"agree": 2, "disagree": 0}, "on_each_pair's_order": {"agree": 1, "disagree": 0}}, "all methods": {"on_each_member's_sign": {"agree": 2, "disagree": 0}, "on_each_pair's_order": {"agree": 1, "disagree": 0}}, "HSE06-D3(BJ) against r²SCAN+rVV10": {"on_each_member's_sign": {"agree": 2, "disagree": 0}, "on_each_pair's_order": {"agree": 1, "disagree": 0}, "mean_difference": -0.25, "mean_absolute_difference_as_percent_of_the_mean_size": 5.4, "mean_absolute_difference_in_changes_between_members_as_percent_of_their_mean_size": 9.5}, "rev-vdW-DF2 against r²SCAN+rVV10": {"on_each_member's_sign": {"agree": 2, "disagree": 0}, "on_each_pair's_order": {"agree": 1, "disagree": 0}, "mean_difference": -0.835, "mean_absolute_difference_as_percent_of_the_mean_size": 18.1, "mean_absolute_difference_in_changes_between_members_as_percent_of_their_mean_size": 16.7}, "ωB97M-V against r²SCAN+rVV10": {"on_each_member's_sign": {"agree": 2, "disagree": 0}, "on_each_pair's_order": {"agree": 1, "disagree": 0}, "mean_difference": 0.005, "mean_absolute_difference_as_percent_of_the_mean_size": 0.8, "mean_absolute_difference_in_changes_between_members_as_percent_of_their_mean_size": 16.7}, "RPBE against r²SCAN+rVV10": {"on_each_member's_sign": {"agree": 2, "disagree": 0}, "on_each_pair's_order": {"agree": 1, "disagree": 0}, "mean_difference": -2.43, "mean_absolute_difference_as_percent_of_the_mean_size": 52.7, "mean_absolute_difference_in_changes_between_members_as_percent_of_their_mean_size": 52.4}}}]}